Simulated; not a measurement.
{"material": "I4/mcm CoSn₂(110) on P6₃mc CdBr₂(0001) [4H polytype]", "family": "metals on semiconductors and insulators", "design": {"substrate": "CdBr2", "film": "CoSn2", "fit": 1}, "method": "One abrupt interface between two stoichiometric slabs in vacuum, at 0 K, with the film strained to the substrate. Indices are on the axes of each space group's standard setting. Each crystal was relaxed beforehand in r²SCAN+rVV10 in VASP. The learned potential PET-MAD ranked its faces and endings, and with D3 chose the arrangement, and but for magnetic metals and some other magnets set the film's thinning and inner displacements and each slab's far face, which DFT holds as they are. r²SCAN+rVV10 in our DFT code (PAW, 480 eV, dipole correction) relaxed up to 6 Å on each side of the interface, and the same atoms of each slab alone, for up to three pairs of endings. The values are those of the pair with the highest work of separation less the cost of its two cuts, which is the potential's less what the bare slabs gain in DFT. Band edges are those of the unstrained bulk crystals in HSE06, plus any spin–orbit shift from r²SCAN in VASP, lined up by the atoms' potentials in each slab's middle, and followed to the interface along any field there.", "check_against_measurements": {"summary": "The barriers were compared with published measurements on 249 pairs, whatever face was measured and with a pair's two barriers related by its measured gap, and were 0.45 eV off for electrons and 0.53 for holes (root mean square), with the largest misses on wide gaps. Their differences between two substrates under one metal beat predicting none, though for electrons only narrowly without the gaps of over 5 eV, but those between two metals on one substrate didn't: they were 0.44 eV off against 0.38, though 70% of those measured at 0.2 eV or more had the right sign. The works were compared with those of 62 pairs, mostly from liquid drops on ceramics or glass and then raised by 28% (the median by which the solid metals' calculated surface energies exceed their liquids' measured surface tensions), and were 0.76 J/m² too high on average, most of all on nitrides, SiC and diamond, and their differences were worse than predicting none (1.04 against 0.54 J/m²). The dipole is unchecked. Where two metals' barriers were calculated to differ by 0.65 eV or more, the measured difference was typically a third of that, so a ranking of metals is the calculation's, and may not hold in real contacts. The 25 electron barriers that were calculated at 0.6 eV or less, with 1.5 eV or more for holes, were 0.5 eV too low on average. About a fifth of the library was added after this comparison: most of its magnets, ordered alloys and semimetals, every crystal of over 24 atoms, and those with Pr, Nd or a noble gas. Eleven electron barriers with those metals, seven of them Cr's, were then 0.77 eV off, or 0.43 without Cr on BN, which was 2.2 eV too low. Three more were stopped unfinished.", "properties": {"electron barrier": {"bar": "missed, with an error in a change of substrate of 0.63 eV, against a bar of 0.40 and 1.31 for predicting no change", "least_change_taken_as_resolved": "0.65 eV"}, "hole barrier": {"bar": "missed, with an error in a change of substrate of 0.80 eV, against a bar of 0.40 and 1.71 for predicting no change", "least_change_taken_as_resolved": "0.8 eV"}}, "failed": {"a barrier's change between two metals on one substrate": "an error of 0.44 eV, against a bar of 0.40 and 0.38 for predicting no change", "work of separation": "an error in a change of 1.04 J/m², against a bar of 0.45 and 0.54 for predicting no change"}}, "known_limit": "Against measurements of liquid metals on crystals with a gap, this method's works of separation did worse than predicting no change. They are those of ideal, clean faces, and can be many times the measured ones, above all on diamond, SiC and nitrides.", "warnings": ["Nothing tests how far the two crystals would react in time, or whether this interface could be grown. Other faces, endings or oxygen contents can give very different values."], "caution": "Some of these results are doubtful; see the notes after them.", "substrate": {"formula": "CdBr2", "space_group": "P6_3mc", "lattice_lengths_A": [3.99, 3.99, 12.612], "face": "(0001)", "cells_in_the_ending": 1, "outer_planes_before_relaxing": "Br, Cd at 1.6 Å", "on_the_relaxed_bare_face": "each element's outermost atom lies at a depth of 0.0 Å for Br and 1.6 Å for Cd", "hse06_gap_eV": 3.89, "r2scan_rvv10_gap_without_spin_orbit_coupling_eV": 3.42, "spin_orbit_coupling_included": true, "bare_ionisation_energy_eV": 7.82, "bare_electron_affinity_eV": 3.94}, "film": {"formula": "CoSn2", "space_group": "I4/mcm", "lattice_lengths_A": [6.29, 6.29, 5.416], "face": "(110)", "cells_in_the_ending": 1, "outer_planes_before_relaxing": "Sn, Sn at 1.5 Å, Co₂ at 2.2 Å, Sn at 3.0 Å (the cut goes through a plane of Sn₂, and leaves it partly filled, with Sn)", "on_the_relaxed_bare_face": "each element's outermost atom lies at a depth of 0.0 Å for Sn and 2.4 Å for Co", "note": "The lattice lengths are the unstrained crystal's, and the bare levels the strained film's.", "bare_work_function_eV": 4.56}, "fit": "4 cells of CoSn₂(110) on 7 of CdBr₂(0001), with [001] along [5-4-10], in 96.5 Å² and 156 atoms; the film is strained by +2.8% and −2.5% in the plane and +0.2% along its normal", "values": {"electron_barrier_eV": 0.49, "hole_barrier_eV": 3.4, "work_of_separation_J_per_m2": 0.21, "shortest_distance_across_A": 3.58, "interface_dipole_eV": 0.13}, "standard_errors": {"work_of_separation_J_per_m2": 0.01, "electron_barrier_eV": 0.08, "hole_barrier_eV": 0.08, "interface_dipole_eV": 0.06, "shortest_distance_across_A": 0.07}, "definitions": {"electron_barrier_eV": "The substrate's conduction edge less the Fermi level.", "hole_barrier_eV": "The Fermi level less the substrate's valence edge.", "work_of_separation_J_per_m2": "The energy to part the interface into two relaxed slabs, with the film still strained.", "shortest_distance_across_A": "The shortest distance between an atom of the substrate and one of the film.", "interface_dipole_eV": "How far joining raises the film's levels against the substrate's, from where a common vacuum level puts them.", "standard_errors": "Rough allowances for tied endings, a field in a slab, charge in r²SCAN's bands or a semimetal's gap on the k-mesh. They aren't statistical, and leave out the method's own error."}, "search": ["the learned potential PET-MAD, with D3's dispersion, relaxed 32 placings of 3 pairs of endings, and has a work of separation of 0.23 J/m² for this one", "CdBr₂ ends, before relaxing and in one cell of its face, in Br, Cd at 1.6 Å", "CoSn₂ ends, before relaxing and in one cell of its face, in Sn, Sn at 1.5 Å, Co₂ at 2.2 Å, Sn at 3.0 Å (the cut goes through a plane of Sn₂, and leaves it partly filled, with Sn)", "this CdBr₂ is the 4H polytype, with four planes of anions to a repeat"], "other_endings": ["in the same DFT with CoSn₂ ending in Sn₂, Sn at 1.5 Å, Co₂ at 2.2 Å, Sn at 3.0 Å, which ranks 0.05 J/m² behind: electron barrier 0.47 eV, hole barrier 3.42 eV, dipole +0.08 eV and work of separation 0.23 J/m², with a bare work function of 4.49 eV for CoSn₂ and Sn–Br nearest across (its joined cell's furthest atom, of Sn, moved 0.11 Å)", "in the same DFT with CoSn₂ ending in Sn, Co₂ at 0.7 Å, Sn at 1.5 Å, Sn₂ at 3.0 Å, which ranks 0.06 J/m² behind: electron barrier 0.34 eV, hole barrier 3.55 eV, dipole +0.24 eV and work of separation 0.23 J/m², with a bare work function of 4.51 eV for CoSn₂ and Sn–Br nearest across (its joined cell's furthest atom, of Sn, moved 0.24 Å)", "another pair of endings ties with the first, in this ranking or in the potential's alone, so its values could have come first"], "bonding": "shortest distance across 3.58 Å (Sn–Br, the film's atom first); contacts within 1.17 times their covalent radii and 0.7 Å of both atoms' shortest: none", "structure": {"cell_A": [[-1.995, 10.366, 0.0], [-7.98, -6.911, 0.0], [0.0, 0.0, 51.2]], "symbols": "Br Cd Br Br Cd Br Br Cd Br Br Cd Br Br Cd Br Br Cd Br Br Cd Br Br Cd Br Br Cd Br Br Cd Br Br Cd Br Br Cd Br Br Cd Br Br Cd Br Br Cd Br Br Cd Br Br Cd Br Br Cd Br Br Cd Br Br Cd Br Br Cd Br Br Cd Br Br Cd Br Br Cd Br Br Cd Br Br Cd Br Br Cd Br Br Cd Br Sn Sn Co Co Sn Sn Sn Sn Co Co Sn Sn Sn Sn Co Co Sn Sn Sn Sn Co Co Sn Sn Sn Sn Co Co Sn Sn Sn Sn Co Co Sn Sn Sn Sn Co Co Sn Sn Sn Sn Co Co Sn Sn Sn Sn Co Co Sn Sn Sn Sn Co Co Sn Sn Sn Sn Co Co Sn Sn Sn Sn Co Co Sn Sn", "substrate_atoms": 84, "positions_from_the_learned_potential_A": [[-5.98, -1.16, 6.52], [-3.99, -2.31, 8.08], [-5.98, -3.46, 9.64], [-3.99, -2.3, 12.79], [-5.98, -1.15, 14.36], [-5.98, -3.46, 15.93], [-5.98, -1.15, 19.09], [-3.99, -2.3, 20.66], [-5.98, -3.46, 22.23], [-3.99, -2.3, 25.34], [-5.99, -1.14, 26.86], [-6.0, -3.45, 28.4], [-7.98, 2.3, 6.52], [-5.98, 1.15, 8.08], [-7.98, -0.0, 9.64], [-5.98, 1.15, 12.79], [-7.98, 2.3, 14.36], [-7.98, 0.0, 15.93], [-7.98, 2.3, 19.09], [-5.98, 1.15, 20.66], [-7.98, 0.0, 22.23], [-5.96, 1.17, 25.38], [-7.97, 2.3, 26.88], [-7.98, 0.01, 28.49], [-3.99, 2.3, 6.52], [-1.99, 1.15, 8.08], [-3.99, -0.0, 9.64], [-2.0, 1.15, 12.79], [-3.99, 2.3, 14.36], [-3.99, 0.0, 15.93], [-3.99, 2.3, 19.09], [-2.0, 1.15, 20.66], [-3.99, 0.0, 22.23], [-2.02, 1.17, 25.36], [-3.98, 2.31, 26.97], [-3.99, -0.03, 28.48], [-5.98, 5.75, 6.52], [-3.99, 4.6, 8.08], [-5.98, 3.45, 9.64], [-3.99, 4.61, 12.79], [-5.98, 5.76, 14.36], [-5.98, 3.46, 15.93], [-5.98, 5.76, 19.09], [-3.99, 4.61, 20.66], [-5.98, 3.46, 22.23], [-3.97, 4.58, 25.39], [-5.98, 5.75, 26.86], [-5.99, 3.47, 28.5], [-7.98, -4.61, 6.52], [-7.98, 4.6, 8.08], [-2.0, 10.36, 9.64], [-7.98, 4.61, 12.79], [-7.98, -4.61, 14.36], [0.0, 0.0, 15.93], [-7.98, -4.61, 19.09], [-7.98, 4.61, 20.66], [0.0, 0.0, 22.23], [-7.97, 4.6, 25.33], [-7.99, -4.59, 26.83], [-7.96, -6.88, 28.42], [-1.99, 5.75, 6.52], [-7.98, -2.31, 8.08], [-2.0, 3.45, 9.64], [-7.98, -2.3, 12.79], [-2.0, 5.76, 14.36], [-2.0, 3.46, 15.93], [-2.0, 5.76, 19.09], [-7.98, -2.3, 20.66], [-2.0, 3.46, 22.23], [-8.01, -2.28, 25.34], [-1.99, 5.76, 26.92], [-1.97, 3.46, 28.55], [-1.99, -1.16, 6.52], [-1.99, 8.06, 8.08], [-3.99, 6.91, 9.64], [-2.0, 8.06, 12.79], [-2.0, -1.15, 14.36], [-3.99, 6.91, 15.93], [-2.0, -1.15, 19.09], [-2.0, 8.06, 20.66], [-3.99, 6.91, 22.23], [-1.99, 8.06, 25.36], [-2.0, -1.15, 26.87], [-3.99, 6.91, 28.47], [-5.42, -4.46, 44.68], [-8.2, -4.99, 43.96], [-5.39, -3.13, 42.42], [-6.89, 4.68, 42.42], [-4.86, 6.4, 42.2], [-0.86, 1.79, 40.37], [-5.95, -4.56, 40.39], [-4.9, 6.39, 38.94], [-6.89, 4.66, 38.2], [-5.4, -3.11, 38.19], [-7.39, -4.84, 37.45], [-6.34, 6.07, 35.97], [-3.45, 6.67, 36.0], [-7.44, -4.66, 34.24], [-5.34, -3.11, 33.97], [-7.05, 4.58, 33.97], [-4.01, 6.65, 32.38], [-6.71, 5.83, 31.82], [-2.43, 4.18, 44.68], [-5.2, 3.65, 43.96], [-2.39, 5.51, 42.42], [-1.9, 2.95, 42.42], [-7.85, -2.24, 42.2], [-5.85, 3.52, 40.37], [-2.96, 4.08, 40.39], [-7.89, -2.25, 38.94], [-1.9, 2.93, 38.2], [-2.4, 5.53, 38.19], [-4.4, 3.8, 37.45], [-1.39, 4.38, 36.0], [-6.42, -1.96, 35.99], [-4.49, 3.79, 34.09], [-2.45, 5.51, 33.94], [-1.97, 2.91, 33.95], [-6.16, -1.9, 31.86], [-0.99, 4.43, 32.27], [-6.42, 0.72, 44.68], [-9.19, 0.19, 43.96], [-6.38, 2.06, 42.42], [-5.89, -0.5, 42.42], [-3.86, 1.22, 42.2], [-1.86, 6.97, 40.37], [-6.94, 0.62, 40.39], [-3.9, 1.2, 38.94], [-5.89, -0.52, 38.2], [-6.39, 2.07, 38.19], [-8.39, 0.34, 37.45], [-5.35, 0.97, 35.98], [-2.45, 1.47, 36.01], [-8.36, 0.15, 34.22], [-6.57, 2.07, 33.96], [-5.81, -0.49, 33.97], [-3.05, 1.27, 32.43], [-5.86, 1.06, 31.76], [-1.43, -1.01, 44.68], [-4.21, -1.54, 43.96], [-1.4, 0.33, 42.42], [-2.9, 8.14, 42.42], [-8.85, 2.94, 42.2], [-4.85, -1.67, 40.37], [-1.96, -1.11, 40.39], [-8.89, 2.93, 38.94], [-2.9, 8.12, 38.2], [-1.41, 0.34, 38.19], [-3.4, -1.39, 37.45], [-2.35, 9.57, 36.07], [-7.44, 3.21, 36.09], [-3.35, -1.4, 34.26], [-1.29, 0.32, 33.98], [-2.79, 8.17, 33.98], [-8.79, 2.95, 32.98], [-1.24, -0.95, 31.56]], "relaxed_positions_A": [[-5.98, -1.16, 6.52], [-3.99, -2.31, 8.08], [-5.98, -3.46, 9.64], [-3.99, -2.3, 12.79], [-5.98, -1.15, 14.36], [-5.98, -3.46, 15.93], [-5.98, -1.15, 19.09], [-3.99, -2.3, 20.66], [-5.98, -3.46, 22.23], [-3.98, -2.3, 25.34], [-5.99, -1.14, 26.9], [-6.01, -3.45, 28.39], [-7.98, 2.3, 6.52], [-5.98, 1.15, 8.08], [-7.98, -0.0, 9.64], [-5.98, 1.15, 12.79], [-7.98, 2.3, 14.36], [-7.98, 0.0, 15.93], [-7.98, 2.3, 19.09], [-5.98, 1.15, 20.66], [-7.98, 0.0, 22.23], [-5.97, 1.16, 25.36], [-7.96, 2.31, 26.9], [-7.99, 0.01, 28.5], [-3.99, 2.3, 6.52], [-1.99, 1.15, 8.08], [-3.99, -0.0, 9.64], [-2.0, 1.15, 12.79], [-3.99, 2.3, 14.36], [-3.99, 0.0, 15.93], [-3.99, 2.3, 19.09], [-2.0, 1.15, 20.66], [-3.99, 0.0, 22.23], [-2.02, 1.16, 25.34], [-3.98, 2.31, 26.97], [-3.97, -0.02, 28.48], [-5.98, 5.75, 6.52], [-3.99, 4.6, 8.08], [-5.98, 3.45, 9.64], [-3.99, 4.61, 12.79], [-5.98, 5.76, 14.36], [-5.98, 3.46, 15.93], [-5.98, 5.76, 19.09], [-3.99, 4.61, 20.66], [-5.98, 3.46, 22.23], [-3.97, 4.59, 25.37], [-5.98, 5.75, 26.88], [-5.98, 3.47, 28.5], [-7.98, -4.61, 6.52], [-7.98, 4.6, 8.08], [-2.0, 10.36, 9.64], [-7.98, 4.61, 12.79], [-7.98, -4.61, 14.36], [0.0, 0.0, 15.93], [-7.98, -4.61, 19.09], [-7.98, 4.61, 20.66], [0.0, 0.0, 22.23], [-7.95, 4.6, 25.3], [-7.98, -4.59, 26.82], [-7.94, -6.85, 28.42], [-1.99, 5.75, 6.52], [-7.98, -2.31, 8.08], [-2.0, 3.45, 9.64], [-7.98, -2.3, 12.79], [-2.0, 5.76, 14.36], [-2.0, 3.46, 15.93], [-2.0, 5.76, 19.09], [-7.98, -2.3, 20.66], [-2.0, 3.46, 22.23], [-8.0, -2.27, 25.33], [-1.99, 5.77, 26.95], [-1.98, 3.45, 28.52], [-1.99, -1.16, 6.52], [-1.99, 8.06, 8.08], [-3.99, 6.91, 9.64], [-2.0, 8.06, 12.79], [-2.0, -1.15, 14.36], [-3.99, 6.91, 15.93], [-2.0, -1.15, 19.09], [-2.0, 8.06, 20.66], [-3.99, 6.91, 22.23], [-2.0, 8.06, 25.35], [-1.99, -1.15, 26.9], [-4.0, 6.91, 28.48], [-5.42, -4.46, 44.7], [-8.2, -4.99, 43.98], [-5.39, -3.13, 42.44], [-6.89, 4.68, 42.44], [-4.86, 6.4, 42.22], [-0.87, 1.79, 40.39], [-5.95, -4.57, 40.41], [-4.9, 6.39, 38.96], [-6.9, 4.66, 38.22], [-5.4, -3.12, 38.22], [-7.39, -4.84, 37.47], [-6.34, 6.05, 35.98], [-3.45, 6.68, 36.02], [-7.43, -4.64, 34.26], [-5.31, -3.1, 33.96], [-7.08, 4.55, 33.97], [-4.09, 6.6, 32.46], [-6.78, 5.8, 31.82], [-2.43, 4.18, 44.7], [-5.21, 3.64, 43.98], [-2.4, 5.51, 42.44], [-1.9, 2.95, 42.44], [-7.86, -2.24, 42.22], [-5.85, 3.52, 40.39], [-2.96, 4.07, 40.41], [-7.89, -2.25, 38.96], [-1.91, 2.93, 38.22], [-2.41, 5.52, 38.22], [-4.4, 3.79, 37.47], [-1.39, 4.37, 36.03], [-6.42, -1.97, 36.01], [-4.47, 3.75, 34.17], [-2.45, 5.51, 33.98], [-1.94, 2.93, 33.97], [-6.14, -1.9, 31.86], [-0.97, 4.47, 32.3], [-6.42, 0.72, 44.7], [-9.2, 0.19, 43.98], [-6.39, 2.05, 42.44], [-5.89, -0.5, 42.44], [-3.87, 1.21, 42.22], [-1.86, 6.97, 40.39], [-6.95, 0.62, 40.41], [-3.9, 1.2, 38.96], [-5.9, -0.52, 38.22], [-6.4, 2.07, 38.22], [-8.39, 0.34, 37.47], [-5.37, 0.96, 35.99], [-2.45, 1.47, 36.01], [-8.36, 0.15, 34.28], [-6.59, 2.1, 33.97], [-5.84, -0.51, 33.97], [-2.99, 1.34, 32.4], [-5.82, 1.06, 31.83], [-1.43, -1.01, 44.7], [-4.21, -1.54, 43.98], [-1.4, 0.33, 42.44], [-2.9, 8.13, 42.44], [-8.85, 2.94, 42.22], [-4.86, -1.67, 40.39], [-1.96, -1.11, 40.41], [-8.89, 2.93, 38.96], [-2.91, 8.12, 38.22], [-1.41, 0.34, 38.22], [-3.4, -1.39, 37.47], [-2.38, 9.56, 36.07], [-7.46, 3.21, 36.12], [-3.34, -1.36, 34.28], [-1.26, 0.34, 33.97], [-2.78, 8.16, 33.97], [-8.84, 2.94, 33.01], [-1.29, -1.0, 31.56]], "largest_force_eV_per_A": 0.021}, "notes_on_the_results": {"warnings": ["The joined cell has rearranged, moving an atom of Sn in CoSn₂ by 2.1 Å, and another search could end elsewhere.", "Alone, the slab of CoSn₂ has rearranged, moving an atom of Sn by 2.2 Å, much as in the joined cell. Its bare levels are that slab's, and the work is measured against it."]}, "run_times": ["structure search with the learned potential PET-MAD and D3 (156 atoms): 312 s on 16 vCPUs (Intel Xeon).", "r²SCAN+rVV10 potentials and edges of a bulk crystal in our DFT code (6 atoms): 5 s on 16 vCPUs (AMD EPYC).", "HSE06 band edges of a bulk crystal in our DFT code (6 atoms): 9 s on 16 vCPUs (AMD EPYC).", "r²SCAN+rVV10 relaxation of a slab in our DFT code, 7 runs (72 to 156 atoms): 43 to 680 s each on 16 vCPUs (AMD EPYC, Intel Xeon).", "r²SCAN+rVV10 single point of a slab in our DFT code, 3 runs (156 atoms): 444 to 537 s each on 60 vCPUs (Intel Xeon).", "r²SCAN+rVV10 single point of a slab in our DFT code, 4 runs (72 to 84 atoms): 91 to 135 s each on 16 vCPUs (AMD EPYC, Intel Xeon)."]}